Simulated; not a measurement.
{"reaction": "IrCl3 + SiH2Cl2 → IrHCl2 + SiHCl3", "what": "Exchange of ligands in the gas: Cl on Ir changes places with H on the Si of SiH2Cl2.", "about": "One reaction of two uncharged molecules in the gas. The first is a precursor for atomic layer or chemical vapour deposition, a fragment of one or the product of its earlier exchanges, and the other a co-reactant, etchant, by-product or radical that it may meet. Such reactions run where doses overlap, and are only analogues of those on a surface. The reaction was listed by rule, so the same pair may react faster in another way, and its molecules may never have been made. Each is taken as a monomer, though some, such as BH3 and many of Al's, dimerise. Formulas show which atoms are joined, and no multiple bonds.", "method": {"program": "PySCF 2.15.1, in Gaussian basis sets with density fitting. Elements beyond Kr have scalar-relativistic core potentials, and lighter ones no relativity.", "search": "The learned potential OrbMol-v2 searched each molecule's shapes, conformers and spins. It sought the path from random guesses with the bonds half made, and by drawing the free molecules together, and followed each saddle down on both sides. Isomers of one complex are taken to interconvert freely.", "structures": "The lowest few forms of each molecule and the lowest path's saddles were relaxed in ωB97X-D3(BJ), in def2-TZVP with def2-SVP on C and H. So were that path's intermediates, and the reactants' complex and the deepest one where the potential binds them by over 34 kJ/mol, in one whole spin. That functional also gave the harmonic vibrations (by finite differences), the dipoles, the Mayer bond orders and the Hirshfeld charges, whose free atoms are spherical, spin-restricted Hartree–Fock ones.", "energies": "Single points on those structures in def2-TZVPD, with no counterpoise correction. ωB97M-V is the main method, and each molecule has the spin that is lowest in it. Open shells are unrestricted, and so is a singlet saddle, pair's complex or molecule with a partly filled d shell, where ωB97X-D3(BJ) finds that lower. Those states were tested for stability only in that functional, from which the others start. The d⁰ molecules of Cr, Ru and Os were tested too, unless a doubt says otherwise, but are taken as open shells only where all four functionals prefer that by 8 kJ/mol or more, since exact exchange favours it. Other singlet molecules are restricted and untested. r²SCAN has no exact exchange, and usually puts barriers too low. Spin–orbit coupling is left out, but for the levels of free O, OH and halogen atoms, which are from separate first-order PBE0 runs in our DFT code.", "CCSD(T)": "On restricted Hartree–Fock orbitals with a frozen core, in def2-TZVPP, plus MP2's change on going to def2-QZVPP. It isn't extrapolated to a complete basis. Transition metals' outer s and p shells, and the d shells of Ga to Br and In to I, are correlated in these valence bases with no counterpoise correction, which overbinds their saddles and complexes (by up to 26 kJ/mol, or 39%, in a few tests in MP2).", "thermal_terms": "Ideal gases at 1 bar, of rigid rotors with unscaled harmonic vibrations, each in one conformer. The entropy of modes under about 100 cm⁻¹ is damped by Grimme's formula. All the methods share these terms.", "rates": "Transition-state theory from the free reactants over each saddle, with Eckart's tunnelling. That is in series with their meeting, as hard spheres 5 Å across, and with the products' parting, by detailed balance with such a meeting (or for a single product, with its falling apart at kT/h). They're forward rates, in the limit of high pressure, with any complex in a steady state. An error of 10 kJ/mol changes one eightfold at 300 °C. The shared entropies' error can be tenfold too, and isn't in the spread."}, "known_errors": ["Against measurements on small molecules, ωB97M-V missed three of our five marks. Its reaction enthalpies are off by 7 kJ/mol on average (8%) in 27 cases with no transition metal, which passed, and by 20 (24%) in 14 with one, which missed. Its 16 rates of abstraction are off threefold on average, which passed. Its 12 other rates are off twentyfold, and their changes between like cases by 106%, which missed. The worst are its only two of transition metals: Ti(NMe2)4 with NH3 is ten million times too slow, for no known reason, and Fe(CO)4 with H2, which changes spin, 20,000 times too fast. Its 20 activation energies are off by 7 kJ/mol (42%), which missed. In that order CCSD(T), which lacks that Ti case, is off by 6%, 16%, elevenfold, eightfold and 21%. Four more cases have no calculated rate. Nearly all the rates are of silanes and germanes, and none is of Mo, W, Ru, Rh or Ir, nor of an exchange between centres, a silylation, an addition to an oxo or a transfer of O.", "In 47 random cases with a rate, most of them small, a separate search from other random starts gave one over ten times higher in 1 (2%), by 300,000 times, and over ten times lower in 2.", "DFT refines only the potential's lowest saddle for a stage, unless that fails. "], "molecules": {"IrCl3": {"spin": "triplet", "other_spins_over_it_kJ_mol": {"singlet": {"ωB97M-V": 14.1, "PW6B95-D3(BJ)": 18.3, "PBE0-D3(BJ)": 24.4, "r²SCAN-D4": 32.8}}, "reacting_bonds": ["Ir–Cl 2.18 Å, order 1.14"], "charges_e": ["Ir +0.28"], "dipole_D": 1.08, "symmetry_number": 2}, "SiH2Cl2": {"spin": "singlet", "reacting_bonds": ["Si–H 1.47 Å, order 0.94"], "charges_e": ["Si +0.35"], "dipole_D": 1.23, "symmetry_number": 2}, "IrHCl2": {"spin": "triplet", "other_spins_over_it_kJ_mol": {"singlet, as one determinant that mixes spins (⟨S²⟩ is 0.86 in ωB97M-V), so the pure spin's gap can be twice this": {"ωB97M-V": 21.3, "PBE0-D3(BJ)": 20.8, "r²SCAN-D4": 24.2}}, "reacting_bonds": ["Ir–H 1.54 Å, order 0.98"], "charges_e": ["Ir +0.21"], "dipole_D": 0.2, "symmetry_number": 2}, "SiHCl3": {"spin": "singlet", "reacting_bonds": ["Si–Cl 2.03 Å, order 1.22"], "charges_e": ["Si +0.35"], "dipole_D": 0.83, "symmetry_number": 3}}, "reaction_enthalpy_at_298_K_kJ_mol": {"ωB97M-V": -124.5, "PBE0-D3(BJ)": -115.8, "r²SCAN-D4": -112.1, "CCSD(T)": -115.2, "range": "12.4 kJ/mol, 11% of their mean size", "signs": "agree"}, "of_which_zero_point_kJ_mol": -1.9, "reaction_entropy_at_298_K_J_mol_K": -5.8, "ωB97M-V_reaction_free_energy_at_1_bar_kJ_mol": {"100 °C": -122.5, "200 °C": -122.3, "300 °C": -122.1, "400 °C": -122.0}, "paths": [{"whole_spin": "triplet", "tries": 192, "path": "The lowest that one search found. A lower one may exist.", "another_search": "Those tries were in two searches, of which the other gave a path that DFT didn't confirm whole.", "stages": [{"no_barrier": "On the potential the free reactants can fall together into an intermediate with no barrier. ωB97X-D3(BJ) single points at 16 places on that approach, from -11 to -120 kJ/mol over those molecules in their lowest spins, show none over 4 kJ/mol, though one between two of them wouldn't show, and that functional and basis tend to bind more than ωB97M-V does."}, {"saddle_between": "an intermediate that of the reacting bonds has only the old Ir–Cl and the new Ir–H and the products' complex, by descents in DFT", "imaginary_mode_cm-1": "105i", "enthalpy_over_the_free_reactants_at_298_K_kJ_mol": {"ωB97M-V": -65.6, "PW6B95-D3(BJ)": -75.8, "PBE0-D3(BJ)": -85.9, "r²SCAN-D4": -98.5, "CCSD(T)": -74.5, "range": "32.9 kJ/mol, 41% of their mean size", "signs": "agree"}, "of_which_zero_point_kJ_mol": 3.2, "entropy_at_298_K_J_mol_K": -186.8, "parting": ["Ir–Cl 2.38 Å, order 0.57", "Si–H 3.26 Å, order 0.00"], "forming": ["Ir–H 1.59 Å, order 0.86", "Si–Cl 2.69 Å, order 0.38"], "other_bonds_between_the_two": ["Ir–Si 2.41 Å, order 0.73"], "charge_on_the_first_reactants_atoms_e": -0.04, "spin_on_them": 2.02, "structure_Å": "Ir 0.00 0.00 0.00; Cl -1.75 0.94 -0.92; Cl 0.53 -1.42 -1.83; Cl 1.56 -0.74 1.35; Cl 3.40 0.24 -1.57; Si 1.55 1.05 -1.50; H -0.29 1.01 1.19; H 1.69 2.33 -0.78; Cl 0.83 1.52 -3.33"}], "lowest_complexes_found": [{"what": "the products' complex", "enthalpy_over_the_free_reactants_at_298_K_kJ_mol": {"ωB97M-V": -145.9, "PBE0-D3(BJ)": -130.3, "r²SCAN-D4": -119.9, "range": "26.0 kJ/mol, 20% of their mean size", "signs": "agree"}, "entropy_at_298_K_J_mol_K": -164.7, "parting": ["Ir–Cl 2.75 Å, order 0.14", "Si–H 4.50 Å, order 0.00"], "forming": ["Ir–H 1.54 Å, order 0.95", "Si–Cl 2.04 Å, order 1.14"], "other_bonds_between_the_two": ["Ir–Cl 2.73 Å, order 0.19"], "charge_on_the_first_reactants_atoms_e": -0.25, "spin_on_them": 1.89}, {"what": "an intermediate that of the reacting bonds has only the old Ir–Cl and the new Ir–H", "enthalpy_over_the_free_reactants_at_298_K_kJ_mol": {"ωB97M-V": -94.3, "PW6B95-D3(BJ)": -103.7, "PBE0-D3(BJ)": -116.7, "r²SCAN-D4": -128.2, "range": "33.9 kJ/mol, 31% of their mean size", "signs": "agree"}, "entropy_at_298_K_J_mol_K": -167.3, "parting": ["Ir–Cl 2.22 Å, order 1.01", "Si–H 1.97 Å, order 0.27"], "forming": ["Ir–H 1.61 Å, order 0.64", "Si–Cl 3.07 Å, order 0.10"], "other_bonds_between_the_two": ["Ir–Si 2.40 Å, order 0.72"], "charge_on_the_first_reactants_atoms_e": -0.06, "spin_on_them": 2.02}]}], "rates": {"°C": [100, 200, 300, 400], "log10_rate_constant_cm3_per_molecule_and_s": {"ωB97M-V": [-9.6, -9.6, -10.2, -10.9], "PBE0-D3(BJ)": [-9.6, -9.5, -9.5, -9.7], "r²SCAN-D4": [-9.6, -9.5, -9.5, -9.5], "CCSD(T)": [-9.6, -9.6, -9.7, -10.2], "range": [0.0, 0.1, 0.7, 1.4]}, "ωB97M-V_log10_chance_per_collision": [0.0, -0.1, -0.7, -1.4], "ωB97M-V_limited_at_300_°C_by": "a saddle", "ωB97M-V_tunnelling_factor_at_the_highest_saddle": [1.0, 1.0, 1.0, 1.0]}, "doubts": ["An open 5d shell has strong spin–orbit coupling, which is left out, and can move these energies by tens of kJ/mol.", "Some of these results are doubtful; see the notes after them."], "notes_on_the_results": {"doubts": ["IrHCl2 didn't converge in PW6B95-D3(BJ).", "CCSD(T) is unsure for IrHCl2, whose T1 diagnostic is 0.083.", "A complex didn't converge in PW6B95-D3(BJ).", "Its highest saddle lies below the free reactants in electronic energy, where transition-state theory overstates the rate."]}, "run_times": ["search over shapes, conformers and spins, with the learned potential OrbMol-v2, 4 runs (4 to 5 atoms): 13 to 19 s each on 4 vCPUs (AMD EPYC, Intel Xeon).", "ωB97X-D3(BJ) relaxations and vibrations, and single points in four functionals, in PySCF, 2 runs (4 atoms): 635 to 2,136 s each on 16 vCPUs (AMD EPYC).", "ωB97X-D3(BJ) relaxations and vibrations, and single points in four functionals, in PySCF (5 atoms): 66 s on 4 vCPUs (AMD EPYC).", "ωB97X-D3(BJ) relaxations and vibrations, and single points in four functionals, in PySCF (5 atoms): 83 s on 8 vCPUs (Intel Xeon).", "search for a reaction's path, with the learned potential OrbMol-v2, 2 runs (9 atoms): 159 to 366 s each on 16 vCPUs (AMD EPYC).", "ωB97X-D3(BJ) saddle search and vibrations, and single points in four functionals, in PySCF, 3 runs (9 atoms): 6,287 to 11,298 s each on 8 vCPUs (AMD EPYC, Intel Xeon).", "ωB97X-D3(BJ) relaxation of a complex, its vibrations, and single points in four functionals, in PySCF, 6 runs (9 atoms): 1,407 to 4,941 s each on 8 vCPUs (AMD EPYC, Intel Xeon).", "CCSD(T) in a triple-zeta basis, and MP2 in that and a quadruple-zeta one, in PySCF, 2 runs (9 atoms): 5,804 to 7,554 s each on 32 vCPUs (AMD EPYC).", "ωB97X-D3(BJ) single points along a path, in PySCF (9 atoms): 4,266 s on 8 vCPUs (AMD EPYC).", "CCSD(T) in a triple-zeta basis, and MP2 in that and a quadruple-zeta one, in PySCF, 2 runs (4 atoms): 600 to 628 s each on 8 vCPUs (AMD EPYC, Intel Xeon).", "CCSD(T) in a triple-zeta basis, and MP2 in that and a quadruple-zeta one, in PySCF, 2 runs (5 atoms): 63 to 143 s each on 4 vCPUs (AMD EPYC)."]}